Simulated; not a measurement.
{"formula": "ZrP2O7", "space_group": "P2_1/c", "property": "effective masses", "method": {"name": "r²SCAN without spin–orbit coupling or phonons, as the bare bands' conductivity masses, averaged over each edge's carriers at 300 K", "program": "The DFT code and BoltzTraP2 26.3.1", "known_error": "We have no test on bands as narrow as its holes', whose masses depend strongly on the functional, and whose real carriers often hop as small polarons, while in our tests the electrons' masses of 12 semiconductors were 8% off HSE06's."}, "notes": ["A carrier's mass is the harmonic mean over directions.", "The distance to the next band is the least at one k-point, among the states within 0.1 eV of the edge.", "Coordinates of k are in the reciprocal axes of the conventional cell.", "The remaining notes are on the crystal's structure and ground state.", "The gap in r²SCAN is typically 20 to 30% too narrow, by our tests."], "structure": {"cell": {"a": 5.395, "b": 12.937, "c": 10.161, "beta": 122.13}, "sites": [["Zr", "4e", 0.0988, 0.1486, 0.3401], ["P", "4e", 0.3179, 0.6891, 0.5688], ["P", "4e", 0.4273, 0.0268, 0.6947], ["O", "4e", 0.1191, 0.6757, 0.3952], ["O", "4e", 0.1762, 0.7467, 0.1359], ["O", "4e", 0.1801, 0.5252, 0.1986], ["O", "4e", 0.3203, 0.1144, 0.5779], ["O", "4e", 0.36, 0.5751, 0.6367], ["O", "4e", 0.3852, 0.0502, 0.3259], ["O", "4e", 0.3831, 0.2297, 0.8848]], "relaxed_in": "r²SCAN", "starting_structure": "a guess, made by putting other elements into another crystal's structure, and relaxing or resizing it with learned potentials"}, "values": {"electron_mass_mₑ": 2.0, "electron_masses_by_direction_mₑ": {"at 9° from a": 1.3, "at 9° from the normal to the ab plane": 2.4, "along b": 3.2}, "electron_density_of_states_mass_mₑ": 1.9, "effective_density_of_conduction_states_at_300_K_per_cm3": 6.4e+19, "conduction_bottom_at": "Γ", "distance_to_the_next_conduction_band_eV": 0.0, "hole_mass_mₑ": 4.1, "hole_masses_by_direction_mₑ": {"at 4° from a": 2.1, "at 4° from the normal to the ab plane": 5.9, "along b": 11}, "hole_density_of_states_mass_mₑ": 5.9, "effective_density_of_valence_states_at_300_K_per_cm3": 3.6e+20, "valence_top_at": "zone-boundary point k = (0, 0.5, 0)", "distance_to_the_next_valence_band_eV": 0.0}, "ground_state": {"method": "r²SCAN", "program": "dft", "energy_above_hull_meV_per_atom": 0, "magnetic_order": "none"}, "notes_on_the_results": {"notes": ["Two bands meet at the valence top, to within 5 meV."]}, "run_times": {"this_property": ["r²SCAN single point with band energies, 6 runs (40 atoms, 24 k-points): from 9 s (bands at 1 k-point) to 80 s (bands at 320 k-points) on 16 vCPUs (AMD EPYC), summing to 4.0 min.", "BoltzTraP2, band interpolation and Boltzmann transport (40 atoms, 18 bands, 247 irreducible k-points): 6 s on 4 vCPUs (Intel Xeon).", "Together these used 65 vCPU-minutes."]}}